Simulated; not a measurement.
{"material": "Fm-3m NaBr(100) on F-43m InP(100)", "family": "junctions of semiconductors and insulators", "design": {"substrate": "InP", "film": "NaBr", "fit": 1}, "method": "One abrupt interface between two stoichiometric slabs in vacuum, at 0 K, with the film strained to the substrate. Indices are on the axes of each space group's standard setting. Each crystal was relaxed beforehand in r²SCAN+rVV10 in VASP. The learned potential PET-MAD ranked its faces and endings, and with D3 chose the arrangement, and but for magnetic metals and some other magnets set the film's thinning and inner displacements and each slab's far face, which DFT holds as they are. r²SCAN+rVV10 in our DFT code (PAW, 480 eV, dipole correction) relaxed up to 6 Å on each side of the interface, and the same atoms of each slab alone, for up to three pairs of endings. The values are those of the pair with the highest work of separation less the cost of its two cuts, which is the potential's less what the bare slabs gain in DFT. Band edges are those of the unstrained bulk crystals in HSE06, plus any spin–orbit shift from r²SCAN in VASP, lined up by the atoms' potentials in each slab's middle, and followed to the interface along any field there.", "check_against_measurements": {"summary": "The valence offsets were compared with published measurements on 103 pairs, whatever face was measured, and the conduction offsets on 40, many of them derived from measured gaps. They were 0.91 and 0.93 eV off (root mean square). Half of the valence offsets were within 0.38 eV, but 19 missed by over 1 eV, and the worst by 3.9 eV. Sorted afterwards, those with a face that is said to be made neutral by a partly filled plane, or with a warning of a field, did no better than predicting no change, and those with a gap of over 6 eV were about 1.2 eV off. The work and the dipole are unchecked. About a fifth of the library was added after this comparison: most of its magnets, ordered alloys and semimetals, every crystal of over 24 atoms, and those with Pr, Nd or a noble gas.", "properties": {"valence offset": {"bar": "missed, with a mean error in a change of 0.92 eV, against a bar of 0.35 and 1.76 for predicting no change", "least_change_taken_as_resolved": "0.95 eV"}, "conduction offset": {"bar": "missed, with a mean error in a change of 0.70 eV, against a bar of 0.35 and 1.42 for predicting no change", "least_change_taken_as_resolved": "0.95 eV"}}}, "known_limit": "Our DFT code often warns that a k-mesh, which is shifted off Γ, lacks the crystal's symmetry. For 107 bulk crystals with that warning, the HSE06 gaps were within 0.1 eV of VASP's. Its effect on the slabs is untested.", "warnings": ["Nothing tests how far the two crystals would react in time, or whether this interface could be grown. Other faces, endings or oxygen contents can give very different values."], "caution": "Some of these results are doubtful; see the notes after them.", "substrate": {"formula": "InP", "space_group": "F-43m", "lattice_lengths_A": [5.886, 5.886, 5.886], "face": "(100)", "cells_in_the_ending": 2, "outer_planes_before_relaxing": "In, P₂ at 1.5 Å, In₂ at 2.9 Å", "on_the_relaxed_bare_face": "each element's outermost atom lies at a depth of 0.0 Å for In and 0.3 Å for P", "hse06_gap_eV": 1.38, "r2scan_rvv10_gap_without_spin_orbit_coupling_eV": 1.06, "spin_orbit_coupling_included": true, "bare_ionisation_energy_eV": 5.14, "bare_electron_affinity_eV": 3.76}, "film": {"formula": "NaBr", "space_group": "Fm-3m", "lattice_lengths_A": [5.89, 5.89, 5.89], "face": "(100)", "cells_in_the_ending": 1, "outer_planes_before_relaxing": "NaBr, NaBr at 2.9 Å", "on_the_relaxed_bare_face": "each element's outermost atom lies at a depth of 0.0 Å for Br and 0.1 Å for Na", "note": "The lattice lengths are the unstrained crystal's, and the bare levels the strained film's.", "hse06_gap_eV": 5.34, "r2scan_rvv10_gap_without_spin_orbit_coupling_eV": 5.01, "spin_orbit_coupling_included": true, "bare_ionisation_energy_eV": 6.88, "bare_electron_affinity_eV": 1.55}, "fit": "2 cells of NaBr(100) on 2 of InP(100), with [010] along [001], in 34.6 Å² and 60 atoms; the film is strained by −0.1% and −0.1% in the plane and +0.3% along its normal", "values": {"valence_offset_eV": -2.77, "conduction_offset_eV": 1.18, "work_of_separation_J_per_m2": 0.51, "shortest_distance_across_A": 2.94, "interface_dipole_eV": -1.03, "alignment": "straddling (type I), with the lower conduction edge in InP and the higher valence edge in InP"}, "standard_errors": {}, "definitions": {"valence_offset_eV": "The film's valence edge less the substrate's.", "conduction_offset_eV": "The film's conduction edge less the substrate's.", "work_of_separation_J_per_m2": "The energy to part the interface into two relaxed slabs, with the film still strained.", "shortest_distance_across_A": "The shortest distance between an atom of the substrate and one of the film.", "interface_dipole_eV": "How far joining raises the film's levels against the substrate's, from where a common vacuum level puts them."}, "search": ["the learned potential PET-MAD, with D3's dispersion, relaxed 32 placings of 2 pairs of endings, and has a work of separation of 0.61 J/m² for this one", "InP(100) is made neutral by a partly filled outer plane, and ends, before relaxing and in 2 cells of its face, in In, P₂ at 1.5 Å, In₂ at 2.9 Å", "NaBr ends, before relaxing and in one cell of its face, in NaBr, NaBr at 2.9 Å"], "other_endings": ["in the same DFT with InP ending in P, In₂ at 1.5 Å, P₂ at 2.9 Å, which ranks 0.64 J/m² behind: valence offset −0.47 eV, conduction offset +3.49 eV, dipole −0.18 eV and work of separation 0.21 J/m², with a bare ionisation energy of 6.59 eV for InP and Na–P nearest across (its joined cell's furthest atom, of In, moved 0.47 Å; less sure, for states deep in a bare slab's gap)"], "bonding": "shortest distance across 2.94 Å (Na–P, the film's atom first); contacts within 1.17 times their covalent radii and 0.7 Å of both atoms' shortest: Na–P 5.8 per nm² at 2.94 Å, Na–In 5.8 per nm² at 3.39 Å", "structure": {"cell_A": [[4.162, 4.162, 0.0], [-4.162, 4.162, 0.0], [0.0, 0.0, 56.0]], "symbols": "In P P In In P P In In P P In In P P In In P P In In P P In In P P In In P P In Na Br Na Br Na Br Na Br Na Br Na Br Na Br Na Br Na Br Na Br Na Br Na Br Na Br Na Br", "substrate_atoms": 32, "positions_from_the_learned_potential_A": [[-0.0, 0.0, 7.2], [0.0, 5.95, 7.4], [0.0, 2.39, 7.4], [-2.08, 6.24, 8.96], [2.08, 6.24, 8.96], [-2.09, 4.16, 10.44], [2.09, 4.16, 10.44], [-0.0, 0.0, 11.91], [0.0, 4.16, 11.91], [-0.0, 6.24, 13.38], [0.0, 2.08, 13.38], [2.08, 2.08, 14.85], [-2.08, 2.08, 14.85], [-2.08, 4.16, 16.32], [2.08, 4.16, 16.32], [-0.0, 0.0, 17.79], [0.0, 4.16, 17.79], [-0.0, 6.24, 19.26], [0.0, 2.08, 19.26], [2.08, 2.08, 20.74], [-2.08, 2.08, 20.74], [-2.08, 4.16, 22.21], [2.08, 4.16, 22.21], [-0.0, 0.0, 23.68], [0.0, 4.16, 23.68], [-0.0, 6.23, 25.14], [0.0, 2.09, 25.13], [2.08, 2.08, 26.63], [2.08, 6.24, 26.62], [-2.36, 4.16, 28.13], [2.36, 4.16, 28.13], [-0.0, 4.16, 28.65], [-2.09, 4.16, 48.67], [-0.01, 2.07, 48.8], [-0.0, 2.08, 45.81], [-2.09, 4.16, 45.77], [-2.09, 4.16, 42.84], [-0.01, 2.08, 42.84], [-0.01, 2.08, 39.89], [-2.09, 4.16, 39.89], [-2.09, 4.16, 36.93], [-0.01, 2.08, 36.93], [-0.01, 2.14, 34.03], [-2.15, 4.16, 33.96], [-2.33, 4.16, 31.06], [-0.0, 2.26, 31.03], [2.07, 4.16, 48.67], [-0.01, 6.23, 48.8], [-0.0, 6.24, 45.81], [2.07, 4.16, 45.77], [2.07, 4.16, 42.84], [-0.01, 6.24, 42.84], [-0.01, 6.24, 39.89], [2.07, 4.16, 39.89], [2.07, 4.16, 36.93], [-0.01, 6.24, 36.93], [-0.01, 6.18, 34.03], [2.13, 4.16, 33.96], [2.33, 4.16, 31.07], [-0.0, 6.05, 31.03]], "relaxed_positions_A": [[-0.0, 0.0, 7.2], [0.0, 5.95, 7.4], [0.0, 2.39, 7.4], [-2.08, 6.24, 8.96], [2.08, 6.24, 8.96], [-2.09, 4.16, 10.44], [2.09, 4.16, 10.44], [0.0, 0.0, 11.91], [0.0, 4.16, 11.91], [0.0, 6.24, 13.38], [0.0, 2.08, 13.38], [2.08, 2.08, 14.85], [-2.08, 2.08, 14.85], [-2.08, 4.16, 16.32], [2.08, 4.16, 16.32], [0.0, 0.0, 17.79], [0.0, 4.16, 17.79], [0.0, 6.24, 19.26], [0.0, 2.08, 19.26], [2.08, 2.08, 20.74], [-2.08, 2.08, 20.74], [-2.08, 4.16, 22.21], [2.08, 4.16, 22.21], [0.0, 0.0, 23.68], [0.0, 4.16, 23.68], [-0.0, 6.24, 25.15], [-0.0, 2.09, 25.15], [2.08, 2.08, 26.63], [2.08, 6.24, 26.63], [-2.37, 4.16, 28.15], [2.37, 4.16, 28.15], [-0.0, 4.16, 28.61], [-2.08, 4.16, 48.72], [-0.0, 2.07, 48.85], [0.0, 2.08, 45.85], [-2.09, 4.16, 45.82], [-2.09, 4.16, 42.88], [-0.01, 2.08, 42.88], [-0.01, 2.08, 39.93], [-2.09, 4.16, 39.93], [-2.09, 4.16, 36.98], [-0.01, 2.08, 36.98], [-0.01, 2.14, 34.03], [-2.14, 4.16, 34.02], [-2.31, 4.16, 31.09], [-0.0, 2.25, 31.07], [2.08, 4.16, 48.72], [-0.0, 6.24, 48.85], [0.0, 6.24, 45.85], [2.07, 4.16, 45.82], [2.07, 4.16, 42.88], [-0.01, 6.24, 42.88], [-0.01, 6.24, 39.93], [2.07, 4.16, 39.93], [2.07, 4.16, 36.98], [-0.01, 6.24, 36.98], [-0.01, 6.18, 34.03], [2.13, 4.16, 34.02], [2.31, 4.16, 31.09], [-0.0, 6.07, 31.07]], "largest_force_eV_per_A": 0.045}, "notes_on_the_results": {"warnings": ["InP's bare levels, and so the dipole, are those of its partly filled plane, and may be far from a real surface's. So may the line-up, where the crystals hardly bond."]}, "run_times": ["structure search with the learned potential PET-MAD and D3 (60 atoms): 143 s on 16 vCPUs (Intel Xeon).", "r²SCAN+rVV10 potentials and edges of a bulk crystal in our DFT code, 2 runs (2 atoms): 4 to 13 s each on 16 vCPUs (AMD EPYC, Intel Xeon).", "HSE06 band edges of a bulk crystal in our DFT code, 2 runs (2 atoms): 5 to 19 s each on 16 vCPUs (AMD EPYC, Intel Xeon).", "r²SCAN+rVV10 relaxation of a slab in our DFT code, 5 runs (28 to 60 atoms): 15 to 132 s each on 16 vCPUs (AMD EPYC).", "r²SCAN+rVV10 single point of a slab in our DFT code, 5 runs (28 to 60 atoms): 10 to 49 s each on 16 vCPUs (AMD EPYC)."]}